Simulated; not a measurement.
{"formula": "Rb2ZrSiO5", "space_group": "Pnma", "property": "effective masses", "method": {"name": "r²SCAN without spin–orbit coupling or phonons, as the bare bands' conductivity masses, averaged over each edge's carriers at 300 K", "program": "The DFT code and BoltzTraP2 26.3.1", "known_error": "In our tests against HSE06 with spin–orbit coupling, r²SCAN's mean masses were 8% off for the electrons of 12 semiconductors and 13% off for the holes of nine, which were mostly too light."}, "notes": ["A carrier's mass is the harmonic mean over directions.", "The distance to the next band is the least at one k-point, among the states within 0.1 eV of the edge.", "Coordinates of k are in the reciprocal axes of the conventional cell.", "The remaining notes are on the crystal's structure and ground state.", "The gap in r²SCAN is typically 20 to 30% too narrow, by our tests."], "values": {"electron_mass_mₑ": 1.4, "electron_masses_by_direction_mₑ": {"along b": 0.53, "along c": 5.7, "along a": 47}, "electron_density_of_states_mass_mₑ": 3.0, "effective_density_of_conduction_states_at_300_K_per_cm3": 1.3e+20, "conduction_bottom_at": "Γ", "distance_to_the_next_conduction_band_eV": 0.0, "hole_mass_mₑ": 2.5, "hole_masses_by_direction_mₑ": {"along b": 0.94, "along c": 11, "along a": 20}, "hole_density_of_states_mass_mₑ": 6.2, "effective_density_of_valence_states_at_300_K_per_cm3": 3.9e+20, "valence_top_at": "zone-boundary point k = (0.5, 0, 0.5)", "distance_to_the_next_valence_band_eV": 0.0}, "structure": {"cell": {"a": 12.488, "b": 5.81, "c": 7.189}, "sites": [["Rb", "4c", 0.0816, 0.25, 0.3096], ["Rb", "4c", 0.3066, 0.25, 0.5203], ["Zr", "4c", 0.0664, 0.25, 0.8269], ["Si", "4c", 0.3459, 0.25, 0.0277], ["O", "4a", 0, 0, 0], ["O", "4c", 0.2198, 0.25, 0.9613], ["O", "4c", 0.4273, 0.25, 0.8473], ["O", "8d", 0.1298, 0.5192, 0.6511]], "relaxed_in": "r²SCAN", "starting_structure": "a guess, made by putting other elements into another crystal's structure, and relaxing or resizing it with learned potentials"}, "ground_state": {"method": "r²SCAN", "program": "dft", "energy_above_hull_meV_per_atom": 0, "magnetic_order": "none"}, "notes_on_the_results": {"notes": ["The valence band comes within 0.02 eV of its top at Γ too.", "Two bands meet at the valence top, to within 5 meV."]}, "run_times": {"this_property": ["r²SCAN single point with band energies, 5 runs (36 atoms, 16 k-points): from 28 s (bands at 28 k-points) to 1.8 min (bands at 320 k-points) on 16 vCPUs (Intel Xeon), summing to 5.7 min.", "BoltzTraP2, band interpolation and Boltzmann transport (36 atoms, 11 bands, 373 irreducible k-points): 4 s on 4 vCPUs (Intel Xeon).", "Together these used 91 vCPU-minutes."]}}